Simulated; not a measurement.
{"formula": "BaSc2Pt9", "space_group": "R-3m", "property": "Bader charges", "method": {"name": "r²SCAN, with Bader's analysis of the density", "program": "our DFT code", "known_error": "In our tests on over 100 crystals, our DFT code's and VASP's mean charges of an element differed by 0.01 e in the median, and by about 0.3 e at most, in perchlorates, where our DFT code's match a calculation with all the electrons."}, "notes": ["Sites are numbered by element in the order of the structure's list, and are given only where an element's atoms differ by 0.05 e or more.", "A Bader charge is not an oxidation state: in a salt it's usually smaller, and in an alloy it also counts how the atoms share the space.", "Our own script averages the atoms' charges, and gives any maximum of the density on a bond between two like atoms of a non-metal or metalloid to those atoms.", "Electrons between the atoms, as in an electride, count as an atom's unless the density has a maximum there.", "The values leave out spin–orbit coupling."], "structure": {"cell": {"a": 5.409, "c": 25.98}, "sites": [["Ba", "3a", 0, 0, 0], ["Sc", "6c", 0, 0, 0.1441], ["Pt", "3b", 0, 0, 0.5], ["Pt", "6c", 0, 0, 0.3323], ["Pt", "18h", 0.1635, 0.8365, 0.2454]], "relaxed_in": "r²SCAN", "starting_structure": "a guess, made by putting other elements into a known structure and scaling its cell"}, "values": {"mean_charges_e": {"Ba": 1.29, "Sc": 1.75, "Pt": -0.53}, "charges_of_unlike_sites_e": {"Pt1": -0.57, "Pt2": -0.34, "Pt3": -0.59}, "mean_basin_volumes_Å3": {"Ba": 21.3, "Sc": 11.4, "Pt": 19.5}}, "ground_state": {"method": "r²SCAN", "program": "our DFT code", "energy_above_hull_meV_per_atom": 195, "magnetic_order": "none"}, "run_times": {"this_property": ["Our DFT code, r²SCAN single point with Bader charges (12 atoms, 500 k-points): 65 s on 4 vCPUs (Intel Xeon)."]}}